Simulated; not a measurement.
{"formula": "LiPoO2Br", "space_group": "P2_1/m", "property": "band gap", "method": {"name": "HSE06, without phonons or spin–orbit coupling, but for the values that name the coupling", "program": "dft", "known_error": "We have no test against measurement on compounds of Po or At, and in our tests on 56 of Tl, Pb or Bi, HSE06 without spin–orbit coupling missed the measured gap by 0.5 eV on average, and was usually too wide."}, "notes": ["HSE06's band edges were sought on its k-mesh, at points where the ground state's bands lie at or near their edges, and where its own levels pointed to a narrower gap. So a place that symmetry doesn't fix is usually taken from those bands, and is only rough.", "The change that spin–orbit coupling makes to the gap is from HSE06 made self-consistent with it.", "In our tests on 16 gaps under 4 eV, HSE06 with the coupling was 0.2 eV narrower than measured on average, and it can be 1 eV narrower in an ionic crystal.", "Coordinates of k are in the reciprocal axes of the conventional cell.", "The remaining notes are on the crystal's structure and ground state.", "Nearly all the compounds of Po from which the hull is built are copies of like elements' compounds, so a missing competing phase is likelier than usual."], "values": {"band_gap_eV": 4.23, "gap_type": "indirect", "valence_top_at": "zone-boundary point k = (0.5, 0, 0.5)", "conduction_bottom_at": "near k = (0, 0.3, 0.5)", "least_direct_gap_eV": 4.38, "least_direct_gap_at": "near k = (0, 0.32, 0.17)", "band_gap_with_spin_orbit_eV": 3.52, "least_direct_gap_with_spin_orbit_eV": 3.71}, "structure": {"cell": {"a": 6.346, "b": 4.103, "c": 7.192, "beta": 89.46}, "sites": [["Li", "2e", 0.0676, 0.25, 0.3847], ["Po", "2e", 0.19, 0.25, 0.8767], ["O", "2e", 0.0254, 0.25, 0.6485], ["O", "2e", 0.9352, 0.25, 0.0838], ["Br", "2e", 0.4725, 0.25, 0.2684]], "relaxed_in": "r²SCAN", "starting_structure": "a guess, made by putting other elements into another crystal's structure, with its cell estimated from like compounds, by learned potentials and a fit to DFT's volumes"}, "ground_state": {"method": "r²SCAN", "program": "dft", "energy_above_hull_meV_per_atom": 0, "band_gap_eV": 3.67, "band_gap_with_spin_orbit_eV": 2.96, "magnetic_order": "none"}, "run_times": {"this_property": ["HSE06 single point with band energies, 2 runs (10 atoms): 12 s (24 k-points, bands at 4 k-points) and 31 s (45 k-points, bands at 11 k-points) on 16 vCPUs (Intel Xeon).", "HSE06+SOC single point with band energies (10 atoms, 24 k-points, bands at 4 k-points): 2.8 min on 16 vCPUs (Intel Xeon).", "Together these used 57 vCPU-minutes."]}}